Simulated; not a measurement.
{"formula": "Al11S16", "space_group": "P-4m2", "property": "orbital make-up of the electronic states", "method": {"name": "r²SCAN, with Löwdin's projections of the states", "program": "our DFT code", "known_error": "In our tests on 61 crystals, our DFT code and VASP agreed within 0.05 eV on a centre and 1 point on a share nine times in ten, but another choice of orbitals often changes a share by 10 to 60% of itself, and typically moves a centre by 0.1 eV, or by 0.3 for an early metal's d and 0.7 for a metal's p."}, "notes": ["Our DFT code projects the states on free atoms' orbitals, made orthogonal by Löwdin's method, and our own script averages over energy, so counts and shares are approximate.", "A shell's centre is the mean energy of the middle 80% of its filled states, over all its element's atoms, and its marks are the means around their 10% and 90% points. Its count includes its share of the bonds, so a formally empty shell has one too.", "Energies are from the Fermi level, and states are counted down to −17 eV. A shell may have gaps between its marks, so its centre is a mean and needn't be a level. Weight in a distant band can pull a mark far out, and the centre too.", "Densities of states are of both spins, and are converged to about 5%, except beside narrow peaks and in dips. Those at the Fermi level are averaged over about 0.1 eV, so beside a steep edge they take in its tail."], "structure": {"cell": {"a": 7.042, "c": 9.979}, "sites": [["Al", "1a", 0, 0, 0], ["Al", "2g", 0, 0.5, 0.2547], ["Al", "4j", 0.2715, 0, 0.3753], ["Al", "4k", 0.2506, 0.5, 0.8644], ["S", "4j", 0.2314, 0, 0.6182], ["S", "4j", 0.2625, 0, 0.1291], ["S", "4k", 0.2398, 0.5, 0.6334], ["S", "4k", 0.2626, 0.5, 0.1156]], "relaxed_in": "r²SCAN", "starting_structure": "a guess, made by putting other elements into another crystal's structure, and relaxing or resizing it with learned potentials"}, "values": {"filled_shells": {"Al 3p": {"electrons_per_atom": 1.6, "centre_eV": null, "lower_mark_eV": null, "upper_mark_eV": -4.4}, "S 3p": {"electrons_per_atom": 4.7, "centre_eV": -5.5, "lower_mark_eV": -8.4, "upper_mark_eV": -3.5}}, "states_at_the_fermi_level_per_eV_per_atom": 0.11, "mean_states_per_eV_per_atom_in_ranges_from_the_fermi_level": {"−1.5 to 0 eV": 0.025, "−0.3 to 0 eV": 0.088, "0 to 0.3 eV": 0.15, "0 to 1.5 eV": 0.27}, "shares_at_the_fermi_level_percent": {"Al 3p": 31, "S 3p": 15, "the rest": 54}, "states_at_the_fermi_level_per_eV_per_atom_of_its_element": {"Al 3p": 0.083, "S 3p": 0.028}}, "ground_state": {"method": "r²SCAN", "program": "our DFT code", "energy_above_hull_meV_per_atom": 30, "magnetic_order": "none"}, "notes_on_the_results": {"notes": ["Part of Al 3p lies far down, among the s bands, which pull its lower mark down to −16.0 eV, and can pull its centre too, which comes out at −9.16 eV, so neither is given as a value.", "Within 1.5 eV of the Fermi level the density of states, per eV and atom and averaged over about 0.1 eV, is highest (0.42) at +1.35 eV. Unaveraged, it is under 0.002, as in a gap or a very light band, from about −2.69 to −0.64 eV.", "The rest of the states lies in shells that aren't named, such as most elements' outer s, or in no orbital, as between the atoms. At the Fermi level it is so large that the named shells are a poor description.", "The remaining notes are on the crystal's structure and ground state.", "The ground state's Fermi level lies about 0.6 eV above a gap of about 2.1 eV, with 1 electron between them for every 27 atoms."]}, "run_times": {"this_property": ["Our DFT code, r²SCAN single point with density of states (27 atoms, 100 k-points, 700-point k-mesh for the density of states): 55 s on 16 vCPUs (AMD EPYC)."]}}